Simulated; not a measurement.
{"property": "how strain changes a point defect's energies", "host": "rutile GeO2", "formula": "GeO2", "defect": "a vacancy of O paired with a vacancy of O", "symbol": "v_O–v_O", "method": "Plane-wave PAW DFT, in a supercell of 144 sites with one k-point away from Γ, Gaussian smearing of 0.01 eV and no symmetry, at 0 K and without vibrations, dispersion or spin–orbit coupling. Each charge starts from its own lowest site, structure and spin, which a search of many sites, rebonded shapes and random moves had found in r²SCAN and HSE06, without strain and with an older build. HSE06 relaxed the atoms to 0.005 eV/Å without strain, and to 0.01 at each strain of the series. DD-r²SCAN and r²SCAN each moved the atoms again, without strain. Each method has its own lattice and elastic constants, and its cutoff's middle is 510 eV in HSE06, 570 eV in DD-r²SCAN and 570 eV in r²SCAN. DD-r²SCAN is a dielectric-dependent global hybrid on r²SCAN, whose 24.9% of exact exchange is the inverse of r²SCAN's optical permittivity. G₀W₀ gives only the slope of the host's gap, on r²SCAN's orbitals and lattice and among 4×4×4 k-points, and warned that its gap or screening isn't converged. Each relaxed cell was searched for lower electronic states, with an open shell's net spin held. A strained one starts from the unstrained structure and magnetic order, so another form may come lower under strain. Dipoles come from the stress less the perfect supercell's, averaged over the defect's own symmetry. Charged formation energies have Kumagai and Oba's correction, with r²SCAN's static permittivity and its slope in the strain. Their dipoles take the band edge's own slope, in place of the program's estimated offset.", "known_error": "Against measurements, and as a share of their mean size, HSE06 missed the volumes of 12 dopants in Si, Ge, GaAs and diamond by 20% on average, the pressure shifts of 16 levels in Si, Ge, GaAs and InP by 19%, and the traceless dipoles of 6 defects in Si and diamond by 26%, with every clear sign right. Most of those levels' shifts are largely the band's own. No other host was checked, and so no oxide or nitride.", "definitions": "Strain and stress are positive in tension. The conventional cell's a lies along x and its b in the plane of x and y, and tensors are listed as xx, yy, zz, yz, xz and xy. The elastic dipole is minus the formation energy's slope in the strain, with the atoms' chemical potentials fixed. The relaxation volume is that energy's slope in the pressure, where 1 Å³ is 6.24 meV/GPa. It's the crystal's change of volume at a fixed number of sites. An atom's listed neighbours are only its nearest, and may leave out bonds that are over about a tenth longer. So these volumes and the series leave out the new site that a vacancy's atom may take elsewhere, which its formation volume and enthalpy would include. A charged defect's values depend on where its electrons go, and have the Fermi level tied to the valence band's top unless they name the conduction band. Where a strain splits either edge, dipoles and slopes take its mean, while the series takes the highest valence state and the lowest conduction one. Under biaxial strain the crystal is a film on the named plane with a free face, and under uniaxial stress a bar along the named direction with free sides, both by linear elasticity. The values hold only for the printed form and its copies under the host's symmetry. Any form on an unlike site or along an unlike bond wasn't strained, though it can lie close in energy and have slopes of the other sign.", "notes": ["By the search it can also take the charge +4, at which it wasn't strained.", "All the methods share a supercell and k-point that needn't have the host's symmetry. Where an unpaired electron has nearly equal orbitals to choose from, that can pick one or turn the dipole.", "At a biaxial strain of +2% in HSE06, the charge 0 may have changed its form, as an atom moved 0.31 Å."], "host_crystal": {"space_group": "P4_2/mnm", "a_b_c_Å": {"HSE06": [4.408, 4.408, 2.861], "DD-r²SCAN": [4.369, 4.369, 2.844], "r²SCAN": [4.412, 4.412, 2.87]}, "volume_per_atom_Å3": {"HSE06": 9.27, "DD-r²SCAN": 9.05, "r²SCAN": 9.31}, "bulk_modulus_GPa": {"HSE06": 244, "DD-r²SCAN": 274, "r²SCAN": 241}, "elastic_constants_in_HSE06_GPa": {"C11": 330, "C12": 179, "C13": 183, "C33": 603, "C44": 158, "C66": 261}, "band_gap_eV": {"HSE06": 3.85, "DD-r²SCAN": 5.43, "r²SCAN": 2.5}, "gap_under_pressure_meV_per_GPa": {"HSE06": 52.8, "DD-r²SCAN": 52.1, "r²SCAN": 51.4, "G₀W₀": 64.3}, "dipole_to_add_per_unit_charge_for_the_conduction_band_in_HSE06_eV": [11.6, 11.6, 20.1, 0.0, 0.0, 0.0]}, "states": [{"charge": 2, "net_spin_μB": 0, "structure_in_HSE06": {"point_group_within_0.1_Å": "mmm", "in_words": "A site of O, which in the perfect crystal has 3 neighbours at a mean 1.88 Å, is empty, with 2 Ge at 1.87 Å and 1 Ge at 2.13 Å from its middle. A site of O, which in the perfect crystal has 3 neighbours at a mean 1.89 Å, is empty, with 2 Ge at 1.87 Å and 1 Ge at 2.13 Å from its middle.", "nearest_atoms_Å": ["Ge 0.00 0.00 1.43", "Ge 0.00 0.00 -1.43", "Ge 2.36 -2.36 0.00", "Ge -2.36 2.36 0.00"]}, "elastic_dipole_eV": {"HSE06": [8.4, 8.4, -8.7, 0.0, 0.0, -6.5], "DD-r²SCAN": [8.3, 8.3, -9.6, 0.0, 0.0, -6.6], "r²SCAN": [8.0, 8.0, -7.8, 0.0, 0.0, -5.6]}, "relaxation_volume_Å3": {"HSE06": 3.9, "DD-r²SCAN": 3.1, "r²SCAN": 3.6}, "relaxation_volume_with_the_Fermi_level_at_the_conduction_band_Å3": {"HSE06": 20.8, "DD-r²SCAN": 19.8, "r²SCAN": 20.1}, "slopes_of_the_formation_energy": {"meV_per_%_of_biaxial_strain": {"(0 0 1)": {"HSE06": -220, "DD-r²SCAN": -225, "r²SCAN": -207}}, "meV_per_%_of_strain_under_uniaxial_stress": {"[1 0 0]": {"HSE06": -60, "DD-r²SCAN": -59, "r²SCAN": -55}}}}, {"charge": 1, "net_spin_μB": 1, "structure_in_HSE06": {"point_group_within_0.04_Å": "2/m", "in_words": "A site of O, which in the perfect crystal has 3 neighbours at a mean 1.88 Å, is empty, with 1 Ge at 1.74 Å and 2 Ge at 1.97 to 2.10 Å from its middle. A site of O, which in the perfect crystal has 3 neighbours at a mean 1.89 Å, is empty, with 1 Ge at 1.74 Å and 2 Ge at 1.97 to 2.10 Å from its middle. The largest moments, in μB, are 0.25 on Ge and 0.25 on Ge.", "nearest_atoms_Å": ["Ge 0.12 -0.12 1.41", "Ge -0.12 0.12 -1.41", "Ge 2.34 -2.34 0.01", "Ge -2.34 2.34 -0.01"]}, "elastic_dipole_eV": {"HSE06": [11.6, 11.6, -2.9, -3.7, 3.7, -0.5], "DD-r²SCAN": [9.4, 9.4, -6.1, -4.3, 4.3, -0.8], "r²SCAN": [10.5, 10.5, -3.1, -3.8, 3.8, 0.0]}, "relaxation_volume_Å3": {"HSE06": 6.2, "DD-r²SCAN": 4.0, "r²SCAN": 5.6}, "relaxation_volume_with_the_Fermi_level_at_the_conduction_band_Å3": {"HSE06": 14.7, "DD-r²SCAN": 12.3, "r²SCAN": 13.8}, "slopes_of_the_formation_energy": {"meV_per_%_of_biaxial_strain": {"(0 0 1)": {"HSE06": -250, "DD-r²SCAN": -226, "r²SCAN": -228}}, "meV_per_%_of_strain_under_uniaxial_stress": {"[1 0 0]": {"HSE06": -69, "DD-r²SCAN": -59, "r²SCAN": -60}}}}, {"charge": 0, "net_spin_μB": 0, "structure_in_HSE06": {"point_group_within_0.1_Å": "m", "in_words": "A site of O, which in the perfect crystal has 3 neighbours at a mean 1.88 Å, is empty, with 1 Ge at 1.70 Å and 2 Ge at 2.13 to 2.15 Å from its middle. A site of O, which in the perfect crystal has 3 neighbours at a mean 1.89 Å, is empty, with 1 Ge at 1.28 Å and 2 Ge at 1.88 to 2.00 Å from its middle. The host's other largest moves are Ge by 0.68 Å.", "nearest_atoms_Å": ["Ge -0.44 0.44 -1.14", "Ge 0.17 -0.17 1.39", "Ge -2.18 2.18 -0.06", "Ge 2.36 -2.36 0.00"]}, "elastic_dipole_eV": {"HSE06": [5.2, 5.2, -2.9, -5.3, 5.3, -0.4], "DD-r²SCAN": [3.9, 3.9, -4.7, -5.2, 5.2, -0.8], "r²SCAN": [4.8, 4.8, -3.0, -5.4, 5.4, 0.3]}, "relaxation_volume_Å3": {"HSE06": 2.6, "DD-r²SCAN": 1.5, "r²SCAN": 2.4}, "slopes_of_the_formation_energy": {"meV_per_%_of_biaxial_strain": {"(0 0 1)": {"HSE06": -121, "DD-r²SCAN": -108, "r²SCAN": -114}}, "meV_per_%_of_strain_under_uniaxial_stress": {"[1 0 0]": {"HSE06": -33, "DD-r²SCAN": -28, "r²SCAN": -30}}}}], "levels": [{"transition": "(+2/+1)", "above_the_valence_band_eV": {"HSE06": 3.03, "DD-r²SCAN": 3.72, "r²SCAN": 2.04}, "growth_of_its_distance_from_the_valence_band_meV_per_GPa": {"HSE06": 15, "DD-r²SCAN": 6, "r²SCAN": 12}, "growth_of_its_distance_from_the_conduction_band_meV_per_GPa": {"HSE06": 38, "DD-r²SCAN": 47, "r²SCAN": 39}}, {"transition": "(+1/0)", "above_the_valence_band_eV": {"HSE06": 3.03, "DD-r²SCAN": 3.69, "r²SCAN": 2.05}, "growth_of_its_distance_from_the_valence_band_meV_per_GPa": {"HSE06": -22, "DD-r²SCAN": -16, "r²SCAN": -20}, "growth_of_its_distance_from_the_conduction_band_meV_per_GPa": {"HSE06": 75, "DD-r²SCAN": 68, "r²SCAN": 71}}], "agreement_of_the_methods": "Each of the defect's volumes and slopes has 3 methods. Of the 15 that aren't close to zero, they agree on every sign, and their range is a median 16% of the largest size. They agree on the order of the charges' volumes.", "series_in_HSE06": {"hydrostatic_pressure": {"volume_change_%": [-1.5, 0.0, 1.5], "pressure_GPa": [3.84, 0.0, -3.49], "band_gap_eV": [4.052, 3.854, 3.665], "charge_+2": {"change_in_formation_energy_meV": [80, 0, -96], "the_same_at_the_conduction_band_meV": [477, 0, -473], "mean_distance_from_an_empty_site_of_O_to_its_neighbours_Å": [1.94, 1.958, 1.975]}, "charge_+1": {"change_in_formation_energy_meV": [118, 0, -165], "the_same_at_the_conduction_band_meV": [316, 0, -354], "mean_distance_from_an_empty_site_of_O_to_its_neighbours_Å": [1.91, 1.939, 1.968]}, "charge_0": {"change_in_formation_energy_meV": [44, 0, -107], "mean_distance_from_an_empty_site_of_O_to_its_neighbours_Å": [1.833, 1.856, 1.917]}, "(+2/+1)_above_the_valence_band_eV": [3.071, 3.034, 2.965], "(+1/0)_above_the_valence_band_eV": [2.954, 3.028, 3.086], "notes": ["At -1.5% and 0, the two levels of the charge +1 are in reverse order, so it isn't stable at any Fermi level there."]}, "biaxial_strain_on_(0 0 1)": {"strain_%": [-2.0, -1.0, 0.0, 1.0, 2.0], "stress_GPa": [-8.97, -4.23, 0.0, 3.73, 6.98], "volume_change_per_unit_strain": 1.39, "band_gap_eV": [4.126, 3.977, 3.854, 3.756, 3.685], "rise_of_the_valence_top_beyond_its_mean_slope_meV": [-15, -4, 0, -4, -15], "charge_+2": {"change_in_formation_energy_meV": [366, 201, 0, -233, -489], "the_same_at_the_conduction_band_meV": [911, 448, 0, -428, -826], "mean_distance_from_an_empty_site_of_O_to_its_neighbours_Å": [1.932, 1.945, 1.958, 1.97, 1.981]}, "charge_+1": {"change_in_formation_energy_meV": [385, 222, 0, -269, -570], "the_same_at_the_conduction_band_meV": [657, 345, 0, -367, -739], "mean_distance_from_an_empty_site_of_O_to_its_neighbours_Å": [1.888, 1.913, 1.939, 1.962, 1.981]}, "charge_0": {"change_in_formation_energy_meV": [163, 101, 0, -193, -493], "mean_distance_from_an_empty_site_of_O_to_its_neighbours_Å": [1.816, 1.835, 1.856, 1.916, 1.943]}, "(+2/+1)_above_the_valence_band_eV": [3.053, 3.055, 3.034, 2.998, 2.953], "(+1/0)_above_the_valence_band_eV": [2.806, 2.907, 3.028, 3.105, 3.105], "notes": ["At -2%, -1% and 0, the two levels of the charge +1 are in reverse order, so it isn't stable at any Fermi level there."]}, "uniaxial_stress_along_[1 0 0]": {"strain_%": [-1.0, 0.0, 1.0], "stress_GPa": [-2.19, 0.0, 2.19], "volume_change_per_unit_strain": 0.38, "band_gap_eV": [3.891, 3.854, 3.829], "rise_of_the_valence_top_beyond_its_mean_slope_meV": [-7, 0, -6], "charge_+2": {"change_in_formation_energy_meV": [41, 0, -77], "the_same_at_the_conduction_band_meV": [116, 0, -126], "mean_distance_from_an_empty_site_of_O_to_its_neighbours_Å": [1.955, 1.958, 1.961]}, "charge_+1": {"change_in_formation_energy_meV": [55, 0, -80], "the_same_at_the_conduction_band_meV": [93, 0, -105], "mean_distance_from_an_empty_site_of_O_to_its_neighbours_Å": [1.933, 1.939, 1.946]}, "charge_0": {"change_in_formation_energy_meV": [30, 0, -37], "mean_distance_from_an_empty_site_of_O_to_its_neighbours_Å": [1.85, 1.856, 1.863]}, "(+2/+1)_above_the_valence_band_eV": [3.048, 3.034, 3.031], "(+1/0)_above_the_valence_band_eV": [3.002, 3.028, 3.071], "notes": ["At -1% and 0, the two levels of the charge +1 are in reverse order, so it isn't stable at any Fermi level there."]}}, "run_times": ["HSE06 relaxation and search for lower states of the perfect supercell, in the DFT code (144 atoms): 21 s on one H200.", "HSE06 relaxation and search for lower states, in the DFT code, 2 runs (142 atoms): 25 to 26 s each on one H200.", "HSE06 relaxations and searches for lower states under strain of the perfect supercell, in the DFT code, 2 runs (144 atoms): 35 to 42 s each on one H200.", "HSE06 relaxations and searches for lower states under strain of the perfect supercell, in the DFT code (144 atoms): 75 s on one H100.", "HSE06 relaxations and searches for lower states under strain, in the DFT code, 2 runs (142 atoms): 136 to 137 s each on one H200.", "HSE06 relaxation and search for lower states, in the DFT code (142 atoms): 26 s on one H100.", "HSE06 relaxations and searches for lower states under strain, in the DFT code (142 atoms): 163 s on one H100.", "DD-r²SCAN relaxation and search for lower states of the perfect supercell, in the DFT code (144 atoms): 28 s on one H200.", "DD-r²SCAN relaxation and search for lower states, in the DFT code, 3 runs (142 atoms): 31 to 47 s each on one H200.", "r²SCAN relaxation and search for lower states of the perfect supercell, in the DFT code (144 atoms): 155 s on 8 vCPUs (Intel Xeon).", "r²SCAN relaxation and search for lower states, in the DFT code, 3 runs (142 atoms): 153 to 327 s each on 8 vCPUs (AMD EPYC)."]}